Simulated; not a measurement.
{"property": "how strain changes a point defect's energies", "host": "monoclinic HfO2", "formula": "HfO2", "defect": "Sr on a site of Hf paired with W on a site of Hf", "symbol": "Sr_Hf–W_Hf", "method": "Plane-wave PAW DFT, in a supercell of 144 sites with one k-point away from Γ, Gaussian smearing of 0.01 eV and no symmetry, at 0 K and without vibrations, dispersion or spin–orbit coupling. Each charge starts from its own lowest site, structure and spin, which a search of many sites, rebonded shapes and random moves had found in r²SCAN and HSE06, without strain and with an older build. HSE06 relaxed the atoms to 0.005 eV/Å without strain, and to 0.01 at each strain of the series. DD-r²SCAN and r²SCAN each moved the atoms again, without strain. Each method has its own lattice and elastic constants, and its cutoff's middle is 510 eV in HSE06, 570 eV in DD-r²SCAN and 570 eV in r²SCAN. DD-r²SCAN is a dielectric-dependent global hybrid on r²SCAN, whose 22.0% of exact exchange is the inverse of r²SCAN's optical permittivity. Each relaxed cell was searched for lower electronic states, with an open shell's net spin held. A strained one starts from the unstrained structure and magnetic order, so another form may come lower under strain. Dipoles come from the stress less the perfect supercell's, averaged over the defect's own symmetry. Charged formation energies have Kumagai and Oba's correction, with r²SCAN's static permittivity and its slope in the strain. Their dipoles take the band edge's own slope, in place of the program's estimated offset.", "known_error": "Against measurements, and as a share of their mean size, HSE06 missed the volumes of 12 dopants in Si, Ge, GaAs and diamond by 20% on average, the pressure shifts of 16 levels in Si, Ge, GaAs and InP by 19%, and the traceless dipoles of 6 defects in Si and diamond by 26%, with every clear sign right. Most of those levels' shifts are largely the band's own. No other host was checked, and so no oxide or nitride.", "definitions": "Strain and stress are positive in tension. The conventional cell's a lies along x and its b in the plane of x and y, and tensors are listed as xx, yy, zz, yz, xz and xy. The elastic dipole is minus the formation energy's slope in the strain, with the atoms' chemical potentials fixed. The relaxation volume is that energy's slope in the pressure, where 1 Å³ is 6.24 meV/GPa. It's the crystal's change of volume at a fixed number of sites. An atom's listed neighbours are only its nearest, and may leave out bonds that are over about a tenth longer. A charged defect's values depend on where its electrons go, and have the Fermi level tied to the valence band's top unless they name the conduction band. Where a strain splits either edge, dipoles and slopes take its mean, while the series takes the highest valence state and the lowest conduction one. Under biaxial strain the crystal is a film on the named plane with a free face, and under uniaxial stress a bar along the named direction with free sides, both by linear elasticity. The values hold only for the printed form and its copies under the host's symmetry. Any form on an unlike site or along an unlike bond wasn't strained, though it can lie close in energy and have slopes of the other sign.", "notes": ["By the search it can also take the charge -3 and +2, at which it wasn't strained.", "All the methods share a supercell and k-point that needn't have the host's symmetry. Where an unpaired electron has nearly equal orbitals to choose from, that can pick one or turn the dipole.", "At a biaxial strain of -2% in HSE06, the charge -1 may have changed its form, as an atom moved 0.36 Å."], "host_crystal": {"space_group": "P2_1/c", "a_b_c_Å": {"HSE06": [5.127, 5.174, 5.302], "DD-r²SCAN": [5.102, 5.164, 5.274], "r²SCAN": [5.113, 5.182, 5.295]}, "β_in_HSE06_degrees": 99.6, "volume_per_atom_Å3": {"HSE06": 11.56, "DD-r²SCAN": 11.42, "r²SCAN": 11.53}, "bulk_modulus_GPa": {"HSE06": 209, "DD-r²SCAN": 202, "r²SCAN": 195}, "elastic_constants_in_HSE06_GPa": {"C11": 358, "C12": 180, "C13": 107, "C15": 45, "C22": 421, "C23": 174, "C25": -9, "C33": 305, "C35": 2, "C44": 97, "C46": -11, "C55": 101, "C66": 141}, "band_gap_eV": {"HSE06": 5.72, "DD-r²SCAN": 6.59, "r²SCAN": 4.59}, "gap_under_pressure_meV_per_GPa": {"HSE06": 0.4, "DD-r²SCAN": 7.8, "r²SCAN": 5.4}, "dipole_to_add_per_unit_charge_for_the_conduction_band_in_HSE06_eV": [0.9, 1.7, -2.1, 0.0, -2.7, 0.0]}, "states": [{"charge": 0, "net_spin_μB": 0, "structure_in_HSE06": {"point_group_within_0.1_Å": "1", "in_words": "One Sr has 7 O at 2.27 to 2.49 Å, and lies on a site of Hf, which in the perfect crystal has 7 neighbours at a mean 2.15 Å. One W has 3 O at 1.80 to 1.88 Å and 4 O at 2.04 to 2.27 Å, and lies on a site of Hf, which in the perfect crystal has 7 neighbours at a mean 2.15 Å. The host's other largest moves are O by 0.38 Å and O by 0.36 Å.", "nearest_atoms_Å": ["Sr -1.21 0.20 -1.14", "W 1.20 -0.19 1.14", "O -0.24 0.89 1.04", "O 0.09 -1.57 1.76", "O 0.79 -0.79 -0.59", "O 1.90 1.23 2.42", "O 2.26 -1.14 2.70", "O 2.89 -1.15 0.30", "O 2.28 1.38 -0.07", "O -0.05 2.02 -1.84", "O -2.05 -1.33 -2.66", "O -2.48 -1.38 0.18", "O -2.87 1.50 0.04", "O -2.48 1.43 -2.85"]}, "Bader_charges_and_volumes_in_HSE06": "Sr +1.60 e and 14.1 Å³; W +3.20 e and 8.7 Å³; the perfect host's Hf +2.77 e and 9.8 Å³; the perfect host's O -1.39 e and 12.5 Å³", "elastic_dipole_eV": {"HSE06": [13.6, 11.3, 8.3, -1.9, 2.8, 2.1], "DD-r²SCAN": [13.3, 11.5, 7.1, -2.0, 3.3, 2.0], "r²SCAN": [13.4, 11.8, 7.2, -2.0, 3.1, 1.9]}, "relaxation_volume_Å3": {"HSE06": 7.9, "DD-r²SCAN": 7.3, "r²SCAN": 7.7}, "slopes_of_the_formation_energy": {"meV_per_%_of_biaxial_strain": {"(0 0 1)": {"HSE06": -162, "DD-r²SCAN": -171, "r²SCAN": -174}}, "meV_per_%_of_strain_under_uniaxial_stress": {"[1 0 0]": {"HSE06": -68, "DD-r²SCAN": -65, "r²SCAN": -66}}}}, {"charge": -1, "net_spin_μB": 1, "structure_in_HSE06": {"point_group_within_0.04_Å": "1", "in_words": "One Sr has 7 O at 2.27 to 2.46 Å, and lies on a site of Hf, which in the perfect crystal has 7 neighbours at a mean 2.15 Å. One W has 3 O at 1.88 to 1.95 Å and 4 O at 2.11 to 2.23 Å, and lies on a site of Hf, which in the perfect crystal has 7 neighbours at a mean 2.15 Å. The host's other largest moves are O by 0.37 Å and O by 0.31 Å. The largest moments, in μB, are 0.74 on W.", "nearest_atoms_Å": ["Sr -1.22 0.19 -1.11", "W 1.22 -0.18 1.11", "O 0.80 -0.77 -0.63", "O -0.34 0.91 1.07", "O 0.06 -1.60 1.80", "O 1.85 1.28 2.49", "O 2.29 -1.14 2.69", "O 2.29 1.37 -0.06", "O 2.93 -1.26 0.19", "O -0.05 2.00 -1.84", "O -2.05 -1.34 -2.66", "O -2.49 -1.40 0.18", "O -2.92 1.48 0.03", "O -2.48 1.42 -2.85"]}, "Bader_charges_and_volumes_in_HSE06": "Sr +1.59 e and 14.1 Å³; W +2.86 e and 9.8 Å³", "elastic_dipole_eV": {"HSE06": [15.6, 10.9, 6.3, -1.1, 1.4, 1.9], "DD-r²SCAN": [16.4, 11.4, 6.6, -1.3, 1.6, 2.0], "r²SCAN": [16.2, 11.5, 6.6, -1.2, 1.6, 1.9]}, "relaxation_volume_Å3": {"HSE06": 7.9, "DD-r²SCAN": 8.4, "r²SCAN": 8.6}, "relaxation_volume_with_the_Fermi_level_at_the_conduction_band_Å3": {"HSE06": 7.9, "DD-r²SCAN": 7.1, "r²SCAN": 7.8}, "slopes_of_the_formation_energy": {"meV_per_%_of_biaxial_strain": {"(0 0 1)": {"HSE06": -202, "DD-r²SCAN": -210, "r²SCAN": -209}}, "meV_per_%_of_strain_under_uniaxial_stress": {"[1 0 0]": {"HSE06": -99, "DD-r²SCAN": -105, "r²SCAN": -103}}}}, {"charge": -2, "net_spin_μB": 2, "structure_in_HSE06": {"point_group_within_0.04_Å": "1", "in_words": "One Sr has 7 O at 2.27 to 2.48 Å, and lies on a site of Hf, which in the perfect crystal has 7 neighbours at a mean 2.15 Å. One W has 7 O at 1.95 to 2.23 Å, and lies on a site of Hf, which in the perfect crystal has 7 neighbours at a mean 2.15 Å. The host's other largest moves are O by 0.31 Å. The largest moments, in μB, are 1.50 on W.", "nearest_atoms_Å": ["Sr -1.25 0.17 -1.10", "W 1.24 -0.17 1.10", "O 0.67 -0.93 -0.60", "O -0.39 0.94 1.03", "O -0.01 -1.66 1.84", "O 2.31 -1.17 2.70", "O 1.85 1.32 2.56", "O 2.27 1.37 -0.07", "O 2.93 -1.28 0.15", "O -0.06 1.97 -1.86", "O -2.07 -1.36 -2.66", "O -2.53 -1.42 0.18", "O -2.97 1.47 0.02", "O -2.50 1.40 -2.85"]}, "Bader_charges_and_volumes_in_HSE06": "Sr +1.59 e and 14.0 Å³; W +2.48 e and 11.2 Å³", "elastic_dipole_eV": {"HSE06": [22.0, 14.0, 10.4, 0.3, 0.8, 3.3], "DD-r²SCAN": [23.8, 14.9, 12.9, 0.2, 0.8, 3.4], "r²SCAN": [22.8, 14.4, 11.9, 0.2, 0.8, 3.3]}, "relaxation_volume_Å3": {"HSE06": 11.8, "DD-r²SCAN": 13.8, "r²SCAN": 13.5}, "relaxation_volume_with_the_Fermi_level_at_the_conduction_band_Å3": {"HSE06": 11.7, "DD-r²SCAN": 11.3, "r²SCAN": 11.8}, "slopes_of_the_formation_energy": {"meV_per_%_of_biaxial_strain": {"(0 0 1)": {"HSE06": -261, "DD-r²SCAN": -262, "r²SCAN": -256}}, "meV_per_%_of_strain_under_uniaxial_stress": {"[1 0 0]": {"HSE06": -149, "DD-r²SCAN": -165, "r²SCAN": -156}}}}], "levels": [{"transition": "(0/-1)", "above_the_valence_band_eV": {"HSE06": 3.35, "DD-r²SCAN": 3.69, "r²SCAN": 2.72}, "growth_of_its_distance_from_the_valence_band_meV_per_GPa": {"HSE06": 0, "DD-r²SCAN": 7, "r²SCAN": 6}, "growth_of_its_distance_from_the_conduction_band_meV_per_GPa": {"HSE06": 0, "DD-r²SCAN": 1, "r²SCAN": -1}}, {"transition": "(-1/-2)", "above_the_valence_band_eV": {"HSE06": 4.0, "DD-r²SCAN": 4.37, "r²SCAN": 3.32}, "growth_of_its_distance_from_the_valence_band_meV_per_GPa": {"HSE06": 24, "DD-r²SCAN": 34, "r²SCAN": 30}, "growth_of_its_distance_from_the_conduction_band_meV_per_GPa": {"HSE06": -24, "DD-r²SCAN": -26, "r²SCAN": -25}}], "agreement_of_the_methods": "Each of the defect's volumes and slopes has 3 methods. Of the 14 that aren't close to zero, they agree on every sign, and their range is a median 8% of the largest size. They agree on the order of the charges' volumes.", "series_in_HSE06": {"hydrostatic_pressure": {"volume_change_%": [-1.5, 0.0, 1.5], "pressure_GPa": [3.05, 0.0, -3.16], "band_gap_eV": [5.732, 5.718, 5.723], "charge_0": {"change_in_formation_energy_meV": [139, 0, -173], "mean_distance_from_Sr_to_its_7_nearest_O_Å": [2.365, 2.379, 2.397], "mean_distance_from_W_to_its_3_nearest_O_Å": [1.852, 1.852, 1.854]}, "charge_-1": {"change_in_formation_energy_meV": [155, 0, -157], "mean_distance_from_Sr_to_its_7_nearest_O_Å": [2.366, 2.378, 2.392], "mean_distance_from_W_to_its_3_nearest_O_Å": [1.911, 1.913, 1.917]}, "charge_-2": {"change_in_formation_energy_meV": [245, 0, -219], "mean_distance_from_Sr_to_its_7_nearest_O_Å": [2.363, 2.376, 2.391], "mean_distance_from_W_to_its_5_nearest_O_Å": [2.06, 2.067, 2.076]}, "(0/-1)_above_the_valence_band_eV": [3.366, 3.35, 3.367], "(-1/-2)_above_the_valence_band_eV": [4.087, 3.997, 3.935]}, "biaxial_strain_on_(0 0 1)": {"strain_%": [-2.0, -1.0, 0.0, 1.0, 2.0], "stress_GPa": [-8.91, -4.41, 0.0, 4.24, 8.28], "volume_change_per_unit_strain": 1.08, "band_gap_eV": [5.882, 5.782, 5.718, 5.67, 5.63], "rise_of_the_valence_top_beyond_its_mean_slope_meV": [-37, -8, 0, -7, -28], "charge_0": {"change_in_formation_energy_meV": [242, 145, 0, -176, -380], "mean_distance_from_Sr_to_its_7_nearest_O_Å": [2.363, 2.37, 2.379, 2.39, 2.402], "mean_distance_from_W_to_its_3_nearest_O_Å": [1.857, 1.854, 1.852, 1.851, 1.852]}, "charge_-1": {"change_in_formation_energy_meV": [354, 194, 0, -203, -408], "mean_distance_from_Sr_to_its_7_nearest_O_Å": [2.359, 2.366, 2.378, 2.39, 2.402], "mean_distance_from_W_to_its_3_nearest_O_Å": [1.9, 1.905, 1.913, 1.916, 1.92]}, "charge_-2": {"change_in_formation_energy_meV": [537, 265, 0, -254, -495], "mean_distance_from_Sr_to_its_7_nearest_O_Å": [2.359, 2.366, 2.376, 2.387, 2.398], "mean_distance_from_W_to_its_5_nearest_O_Å": [2.056, 2.061, 2.067, 2.074, 2.08]}, "(0/-1)_above_the_valence_band_eV": [3.462, 3.4, 3.35, 3.324, 3.323], "(-1/-2)_above_the_valence_band_eV": [4.18, 4.069, 3.997, 3.947, 3.91]}, "uniaxial_stress_along_[1 0 0]": {"strain_%": [-1.0, 0.0, 1.0], "stress_GPa": [-2.48, 0.0, 2.59], "volume_change_per_unit_strain": 0.49, "band_gap_eV": [5.737, 5.718, 5.7], "charge_0": {"change_in_formation_energy_meV": [63, 0, -74], "mean_distance_from_Sr_to_its_7_nearest_O_Å": [2.375, 2.379, 2.383], "mean_distance_from_W_to_its_3_nearest_O_Å": [1.853, 1.852, 1.851]}, "charge_-1": {"change_in_formation_energy_meV": [96, 0, -104], "mean_distance_from_Sr_to_its_7_nearest_O_Å": [2.375, 2.378, 2.381], "mean_distance_from_W_to_its_3_nearest_O_Å": [1.913, 1.913, 1.914]}, "charge_-2": {"change_in_formation_energy_meV": [148, 0, -152], "mean_distance_from_Sr_to_its_7_nearest_O_Å": [2.373, 2.376, 2.38], "mean_distance_from_W_to_its_5_nearest_O_Å": [2.066, 2.067, 2.069]}, "(0/-1)_above_the_valence_band_eV": [3.383, 3.35, 3.321], "(-1/-2)_above_the_valence_band_eV": [4.049, 3.997, 3.949]}}, "run_times": ["HSE06 relaxation and search for lower states of the perfect supercell, in the DFT code (144 atoms): 42 s on one H200.", "HSE06 relaxation and search for lower states, in the DFT code, 3 runs (144 atoms): 44 to 60 s each on one H100.", "HSE06 relaxations and searches for lower states under strain of the perfect supercell, in the DFT code, 2 runs (144 atoms): 76 to 92 s each on one H200.", "HSE06 relaxations and searches for lower states under strain of the perfect supercell, in the DFT code (144 atoms): 138 s on one H100.", "HSE06 relaxations and searches for lower states under strain, in the DFT code, 3 runs (144 atoms): 285 to 389 s each on one H100.", "DD-r²SCAN relaxation and search for lower states of the perfect supercell, in the DFT code (144 atoms): 56 s on one H200.", "DD-r²SCAN relaxation and search for lower states, in the DFT code, 3 runs (144 atoms): 51 to 84 s each on one H100.", "r²SCAN relaxation and search for lower states of the perfect supercell, in the DFT code (144 atoms): 178 s on 16 vCPUs (AMD EPYC).", "r²SCAN relaxation and search for lower states, in the DFT code, 3 runs (144 atoms): 333 to 492 s each on 16 vCPUs (AMD EPYC 9755, Intel Xeon Platinum 8124M)."]}